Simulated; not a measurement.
{"material": "amorphous Si₄₉Al₂₈Ta₁₃Sc₁₀ oxynitride with 6% N", "family": "silicate, aluminate and oxynitride glasses", "design": {"Al": 28, "Mg": 0, "Sr": 0, "La": 0, "Y": 0, "Sc": 10, "Ta": 13, "Ti": 0, "nitrogen": 6}, "nominal_atomic_percent": {"Si": 17.37, "Al": 9.93, "Ta": 4.61, "Sc": 3.55, "O": 60.67, "N": 3.87}, "method": "One small cell of this glass, which a learned potential quenched from the melt. r²SCAN in the DFT code relaxed the atoms without spin, in a cell whose volume the potential had set, and HSE06 was run on the result. A gap lies between a cell's highest filled and lowest empty levels at Γ, so tail and defect states count. The formation energy is from the elements' crystals and O₂ and N₂ molecules, with no correction. The quench is many orders of magnitude faster than any real melt's, and the glass has no hydrogen or pores, so a deposited film may be denser or lighter. This composition may crystallise, unmix or lose nitrogen when it is really melted.", "check_against_measurements": "None of these values has been checked against measurements.", "atoms_in_the_cell": {"Al": 8, "N": 3, "O": 50, "Sc": 3, "Si": 14, "Ta": 4}, "shows_crystalline_order": false, "formation_energy_ev_per_atom": -2.905, "r2scan_gap_ev": 3.751, "hse06_gap_ev": 4.96, "relaxation": {"converged": true, "steps": 7, "energy_change_ev": -0.16, "largest_force_left_ev_per_angstrom": 0.04}, "structure_from_the_learned_potential": {"cubic_cell_side_angstrom": 10.465, "positions_angstrom": {"Al": [[9.651, 5.651, 3.774], [6.306, 5.203, 3.542], [10.162, 2.655, 4.556], [0.468, 4.099, 7.879], [4.96, 1.708, 7.414], [2.856, 4.858, 5.762], [1.882, 7.011, 2.165], [8.397, 9.367, 6.523]], "N": [[8.617, 0.516, 7.356], [3.909, 2.256, 5.972], [5.496, 1.344, 0.921]], "O": [[7.426, 8.667, 9.564], [8.25, 8.293, 2.36], [4.279, 2.08, 8.995], [4.336, 9.76, 2.357], [4.347, 5.469, 6.551], [3.846, 8.125, 6.035], [3.268, 4.043, 4.261], [0.587, 1.098, 10.155], [1.902, 6.321, 5.672], [1.68, 3.623, 6.586], [2.185, 8.969, 8.65], [1.607, 4.474, 9.17], [9.665, 7.573, 0.143], [9.075, 2.831, 5.917], [7.295, 5.968, 6.942], [1.716, 9.118, 5.473], [2.476, 8.261, 0.998], [5.872, 3.763, 4.414], [6.94, 8.485, 6.01], [6.631, 6.317, 10.214], [7.97, 5.712, 3.335], [5.883, 6.677, 4.502], [6.772, 0.082, 2.943], [1.972, 0.877, 7.153], [1.177, 1.65, 4.862], [9.224, 9.288, 4.957], [7.274, 1.284, 5.024], [0.223, 9.332, 2.002], [2.712, 7.577, 3.544], [9.927, 5.44, 7.584], [9.28, 6.624, 5.281], [6.59, 2.301, 7.28], [6.746, 3.728, 0.186], [7.513, 2.419, 2.355], [3.316, 0.023, 0.119], [0.069, 6.828, 2.57], [5.543, 5.272, 1.987], [4.447, 4.955, 10.099], [9.429, 1.251, 3.575], [9.927, 2.824, 8.448], [9.904, 9.622, 9.255], [10.446, 4.165, 3.838], [5.395, 7.589, 8.224], [4.579, 10.413, 7.443], [3.02, 2.563, 0.749], [9.019, 7.863, 7.68], [5.045, 8.392, 0.224], [4.569, 1.674, 3.454], [8.07, 1.49, 10.366], [2.187, 5.491, 1.403]], "Sc": [[1.223, 9.733, 10.36], [0.268, 10.092, 4.074], [7.694, 7.772, 4.177]], "Si": [[5.279, 0.616, 2.482], [9.686, 8.047, 1.754], [8.885, 6.34, 6.841], [5.878, 5.073, 0.447], [6.957, 2.255, 0.81], [2.217, 2.089, 6.087], [8.969, 8.33, 9.314], [3.846, 9.138, 0.957], [2.521, 7.682, 5.113], [6.087, 7.735, 9.661], [7.899, 1.83, 6.459], [4.061, 1.526, 0.002], [4.475, 2.957, 4.494], [7.78, 1.263, 3.495]], "Ta": [[9.457, 1.186, 9.115], [5.617, 6.834, 6.453], [2.921, 9.657, 7.151], [2.752, 4.331, 0.11]]}}, "structure_relaxed_by_dft": {"cubic_cell_side_angstrom": 10.465, "positions_angstrom": {"Al": [[9.632, 5.636, 3.761], [6.301, 5.175, 3.549], [10.163, 2.672, 4.552], [0.475, 4.1, 7.87], [4.966, 1.716, 7.42], [2.841, 4.866, 5.733], [1.906, 7.001, 2.172], [8.37, 9.395, 6.502]], "N": [[8.639, 0.53, 7.355], [3.908, 2.241, 5.973], [5.501, 1.353, 0.93]], "O": [[7.432, 8.647, 9.581], [8.255, 8.259, 2.347], [4.288, 2.119, 9.005], [4.348, 9.762, 2.377], [4.348, 5.477, 6.503], [3.838, 8.122, 6.05], [3.265, 4.037, 4.25], [0.64, 1.088, 10.087], [1.884, 6.326, 5.684], [1.663, 3.61, 6.56], [2.176, 8.987, 8.644], [1.644, 4.469, 9.139], [9.682, 7.553, 0.132], [9.051, 2.858, 5.894], [7.285, 5.967, 6.937], [1.702, 9.122, 5.433], [2.5, 8.267, 1.013], [5.876, 3.749, 4.442], [6.94, 8.489, 5.999], [6.639, 6.328, 10.294], [7.959, 5.709, 3.303], [5.905, 6.661, 4.513], [6.78, 0.079, 2.94], [1.95, 0.866, 7.15], [1.165, 1.644, 4.858], [9.226, 9.295, 4.942], [7.275, 1.255, 5.031], [0.208, 9.339, 1.962], [2.739, 7.54, 3.557], [9.915, 5.427, 7.561], [9.24, 6.625, 5.268], [6.6, 2.299, 7.279], [6.745, 3.723, 0.179], [7.503, 2.427, 2.374], [3.318, 0.046, 0.136], [0.084, 6.837, 2.569], [5.498, 5.202, 2.003], [4.459, 4.963, 10.079], [9.427, 1.255, 3.583], [9.921, 2.83, 8.452], [9.867, 9.64, 9.302], [10.46, 4.175, 3.833], [5.401, 7.547, 8.259], [4.558, 10.415, 7.5], [3.047, 2.602, 0.75], [9.025, 7.854, 7.686], [5.058, 8.414, 0.241], [4.574, 1.681, 3.457], [8.094, 1.504, 10.387], [2.182, 5.479, 1.393]], "Sc": [[1.2, 9.742, 10.352], [0.246, 10.119, 4.082], [7.662, 7.748, 4.166]], "Si": [[5.294, 0.62, 2.492], [9.685, 8.034, 1.743], [8.869, 6.341, 6.832], [5.874, 5.057, 0.471], [6.969, 2.262, 0.823], [2.217, 2.074, 6.079], [8.978, 8.313, 9.314], [3.855, 9.159, 0.962], [2.51, 7.693, 5.122], [6.095, 7.726, 9.687], [7.903, 1.84, 6.449], [4.073, 1.543, 0.001], [4.474, 2.962, 4.501], [7.778, 1.258, 3.501]], "Ta": [[9.459, 1.198, 9.112], [5.607, 6.845, 6.459], [2.925, 9.665, 7.149], [2.775, 4.347, 0.096]]}}, "run_times": ["a learned potential's quench at 7 K/ps in LAMMPS, 4 melts to a run, 4 runs (400 to 401 atoms): 3,809 to 6,083 s each on 4 vCPUs (AMD EPYC).", "a learned potential's quench of 6 small cells in LAMMPS (82 atoms): 232 s on 4 vCPUs (AMD EPYC).", "r²SCAN relaxation, 6 runs (81 to 82 atoms): 24 to 128 s each on 16 vCPUs (AMD EPYC, Intel Xeon).", "r²SCAN single point, 6 runs (81 to 82 atoms): 7 to 21 s each on 16 vCPUs (AMD EPYC, Intel Xeon).", "HSE06 single point, 6 runs (81 to 82 atoms): 21 to 29 s each on 16 vCPUs (Intel Xeon)."]}